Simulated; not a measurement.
{"property": "ideal tensile strength", "host": "CoAl", "host_structure": "B2", "load": "tension along [2 1 0]", "series": ["Ideal strengths of B2 CoAl", "The ideal strength of B2 crystals in tension along [2 1 0]"], "definition": "The crystal is stretched along [2 1 0], which is z, with its atoms and the other five stresses relaxed. The x axis is along [0 0 1]. The ideal strength is the first peak of the true stress against the engineering strain, along a path that keeps the cell's periodicity and the symmetry that the load leaves. It is an upper bound for a crystal with no defects, and real ones usually fail far below it.", "method": "r²SCAN, PBEsol and RPBE each relaxed the crystal and followed its own path, in VASP 6.6.1 (a patched build), in a cell of 2 atoms with 6,750 k-points and Methfessel–Paxton smearing of 0.2 eV. All values are from plane waves to 600 eV and the PAW datasets Co_sv_GW and Al. Stresses were corrected for the basis's Pulay stress. An optimiser of ours relaxed whatever the load's symmetry leaves free, until what was left should change the stress by about 1% or 0.02 GPa, though a point, even the peak, can be some 6% high where the crystal is about to give way. The highest point was then nudged, within that symmetry, and relaxed again more tightly. A fall of under 2% or 0.12 GPa isn't counted as a peak. The peak is the highest calculated point, so its strain can be off by half a step, and its stress can be about 2% low. The runs had no spin. r²SCAN's path was tested near its highest stress, and further back if it was unstable there. The test took the phonons by finite displacements (Phonopy), at the 16 wavevectors of a supercell of 32 atoms with 160 k-points, and long waves in every direction from the elastic constants under that stress. It misses instabilities at other wavevectors, and any that has healed by that strain. Wavevectors are in the conventional cell's reciprocal vectors. There is no spin–orbit coupling, zero-point motion or temperature.", "known_errors": "On the cases calculated so far, the main method missed its check against published measurements, most of them taken from abstracts or at second hand: the limit in tension should be at least the strength of the best whiskers, nanowires and sheets, and was 2.4 times that at the median of 31 axes. But it was over 10% below in 5, mostly fcc metals along [1 1 0], whose measurements are themselves doubtful. Over all, the order was right in 84% of the pairs whose measurements differ by over 30%. In a sample of cases, a finer k-mesh with less smearing moved most peaks by under 1%, but several metals' by up to 7%. Where a curve pauses, the mesh can also decide whether that pause counts as the first peak, and so change the value severalfold. Single points in a second code, our DFT code, on the same structures gave most peak stresses within 2%, and all over 1 GPa within 6%. A metal's first slope is less certain than its peak. ", "doubts": ["Some of these results are doubtful; see the notes after them."], "peak_stress_GPa": {"r2SCAN": 33.0, "PBEsol": 31.0, "RPBE": 26.8}, "agreement": "The methods span 6.2 GPa, or 20% of their mean size.", "strain_at_the_peak_percent": {"r2SCAN": 40.0, "PBEsol": 40.0, "RPBE": 37.5}, "how_the_path_ends": {"r2SCAN, PBEsol and RPBE": "The stress passes through a smooth peak."}, "earlier_instability": "In r²SCAN the path becomes unstable at about 21.2% strain and 26.3 GPa, which is 80% of its highest stress, by a soft phonon at q = (0.5, 0, 0.5). Beyond that the crystal would leave this path. It may fail there, or turn into a less symmetric form that carries more, which wasn't followed.", "peak_stress_over_modulus_under_this_load_r2SCAN": 0.102, "unstrained_crystal": {"space_group": "Pm-3m (221)", "conventional_cell_to_which_the_indices_refer": {"r2SCAN": {"a_ang": 2.82}, "PBEsol": {"a_ang": 2.824}, "RPBE": {"a_ang": 2.873}}, "modulus_under_this_load_from_the_elastic_constants_r2SCAN_GPa": 324, "the_same_from_a_parabola_through_the_path's_first_three_points_r2SCAN_GPa": 324, "structure_r2SCAN": {"cell_ang": [[0.0, 1.261, 2.522], [0.0, -2.522, 1.261], [2.82, 0.0, 0.0]], "atoms_ang": ["Co 0.000 0.000 0.000", "Al 1.410 -0.631 1.892"]}}, "path_r2SCAN": {"columns": ["strain_percent", "stress_GPa", "energy_meV_per_atom", "volume_change_percent", "strain_along_x_percent", "strain_along_y_percent", "the_Co–Co_bond_that_stretches_most_ang"], "rows": ["0.0 | 0.0 | 0.0 | 0.0 | 0.0 | 0.0 | 2.82", "1.0 | 3.09 | 1.0 | 0.5 | -0.3 | -0.2 | 2.845", "2.5 | 7.13 | 6.3 | 1.3 | -0.7 | -0.4 | 2.884", "5.0 | 12.6 | 23.4 | 2.6 | -1.5 | -0.8 | 2.954", "7.5 | 16.8 | 48.4 | 3.8 | -2.2 | -1.3 | 3.029", "10.0 | 20.2 | 79.6 | 5.0 | -2.9 | -1.7 | 3.105", "12.5 | 22.7 | 115.3 | 6.1 | -3.6 | -2.2 | 3.182", "15.0 | 24.7 | 154.1 | 7.1 | -4.3 | -2.7 | 3.26", "17.5 | 25.4 | 194.4 | 7.9 | -5.2 | -3.2 | 3.344", "20.0 | 25.9 | 235.1 | 8.6 | -6.0 | -3.7 | 3.428", "22.5 | 26.7 | 276.5 | 9.3 | -6.7 | -4.3 | 3.51", "25.0 | 28.0 | 318.9 | 10.3 | -7.3 | -4.8 | 3.583", "27.5 | 29.3 | 362.7 | 11.4 | -7.7 | -5.4 | 3.652", "30.0 | 30.4 | 407.8 | 12.3 | -8.2 | -5.9 | 3.721", "32.5 | 31.6 | 454.3 | 13.5 | -8.5 | -6.4 | 3.785", "35.0 | 32.4 | 501.8 | 14.5 | -8.8 | -7.0 | 3.845", "37.5 | 32.9 | 550.0 | 15.7 | -9.0 | -7.5 | 3.903", "40.0 | 33.0 | 598.2 | 16.7 | -9.3 | -8.1 | 3.961", "42.5 | 32.7 | 645.8 | 17.8 | -9.5 | -8.7 | 4.016", "45.0 | 32.0 | 692.2 | 18.9 | -9.7 | -9.2 | 4.068"]}, "tests_of_stability_r2SCAN": {"columns": ["strain_percent", "lowest_phonon", "stiffness_of_the_softest_long_wave_GPa"], "rows": ["15.0 | 2.90 THz at q = (0.5, 0, 0.5) | 25.8", "20.0 | 1.15 THz at q = (0.5, 0, 0.5) | 17.8", "22.5 | 1.18i THz at q = (0.5, 0, 0.5) | 20.0", "35.0 | 3.79i THz at q = (0.5, 0, 0.5) | -5.3"]}, "path_PBEsol_strain_percent_and_stress_GPa": "0.0 -0.01; 1.0 2.55; 2.5 5.84; 5.0 10.3; 7.5 14.0; 10.0 17.0; 12.5 18.7; 15.0 19.6; 17.5 20.8; 20.0 22.3; 22.5 24.0; 25.0 25.6; 27.5 27.1; 30.0 28.5; 32.5 29.7; 35.0 30.5; 37.5 31.0; 40.0 31.0; 42.5 30.6; 45.0 30.0", "path_RPBE_strain_percent_and_stress_GPa": "0.0 0.05; 1.0 2.23; 2.5 5.07; 5.0 9.01; 7.5 12.3; 10.0 15.0; 12.5 16.6; 15.0 17.3; 17.5 18.4; 20.0 19.6; 22.5 21.1; 25.0 22.4; 27.5 23.7; 30.0 24.8; 32.5 25.8; 35.0 26.4; 37.5 26.8; 40.0 26.7; 42.5 26.4; 45.0 25.7", "at_the_highest_stress_r2SCAN": {"space_group": "P2/m (10)", "stresses_xx_yy_zz_yz_xz_xy_GPa_tension_positive": [-0.06, -0.03, 33.0, 0.04, 0.0, 0.0], "bonds_in_the_cell_with_their_lengths_unstrained_and_here_ang": ["1 Co–Co: 2.82 to 3.96", "1 Al–Al: 2.82 to 3.96", "4 Co–Al: 2.44 to 2.88", "4 Co–Al: 2.44 to 2.50", "1 Co–Co: 2.82 to 2.63", "1 Al–Al: 2.82 to 2.63", "1 Co–Co: 2.82 to 2.56", "1 Al–Al: 2.82 to 2.56"], "structure": {"cell_ang": [[0.0, 1.159, 3.788], [0.0, -2.318, 1.252], [2.557, 0.0, 0.0]], "atoms_ang": ["Co 0.000 0.000 0.000", "Al 1.279 -0.580 2.520"]}}, "notes_on_the_results": {"doubts": ["At the highest stress, r²SCAN has a state with moments of up to 1.2 μB that is 121.2 meV an atom lower. On the same structure its stress is about 23.1 GPa, against 33.0 without spin.", "That order isn't included."]}, "run_times": ["r²SCAN relaxation of the crystal, in VASP (2 atoms): 185 s on 16 vCPUs (Intel Xeon).", "r²SCAN relaxations along the path, in VASP, 3 runs (2 atoms): 1,257 to 1,352 s each on 16 vCPUs (AMD EPYC, Intel Xeon).", "r²SCAN single point at the peak, and a trial of moments, in VASP (2 atoms): 574 s on 16 vCPUs (AMD EPYC).", "r²SCAN phonons and stiffness of the unstrained crystal, in VASP (32 atoms): 1,684 s on 32 vCPUs (AMD EPYC).", "r²SCAN phonons and stiffness of the strained crystal, in VASP, 4 runs (32 atoms): 11,126 to 17,761 s each on 32 vCPUs (AMD EPYC, Intel Xeon).", "PBEsol relaxation of the crystal, in VASP (2 atoms): 27 s on 16 vCPUs (Intel Xeon).", "PBEsol relaxations along the path, in VASP (2 atoms): 1,043 s on 16 vCPUs (Intel Xeon).", "RPBE relaxation of the crystal, in VASP (2 atoms): 32 s on 16 vCPUs (Intel Xeon).", "RPBE relaxations along the path, in VASP (2 atoms): 1,333 s on 16 vCPUs (AMD EPYC)."]}